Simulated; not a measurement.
{"material": "Pnma ZrPtGe(100) on F-43m ZnSe(100)", "family": "metals on semiconductors and insulators", "design": {"substrate": "ZnSe", "film": "ZrPtGe", "fit": 1}, "method": "One abrupt interface between two stoichiometric slabs in vacuum, at 0 K, with the film strained to the substrate. Indices are on the axes of each space group's standard setting. Each crystal was relaxed beforehand in r²SCAN+rVV10 in VASP. The learned potential PET-MAD ranked its faces and endings, and with D3 chose the arrangement, and but for magnetic metals and some other magnets set the film's thinning and inner displacements and each slab's far face, which DFT holds as they are. r²SCAN+rVV10 in our DFT code (PAW, 480 eV, dipole correction) relaxed up to 6 Å on each side of the interface, and the same atoms of each slab alone, for up to three pairs of endings. The values are those of the pair with the highest work of separation less the cost of its two cuts, which is the potential's less what the bare slabs gain in DFT. Band edges are those of the unstrained bulk crystals in HSE06, plus any spin–orbit shift from r²SCAN in VASP, lined up by the atoms' potentials in each slab's middle, and followed to the interface along any field there.", "check_against_measurements": {"summary": "The barriers were compared with published measurements on 249 pairs, whatever face was measured and with a pair's two barriers related by its measured gap, and were 0.45 eV off for electrons and 0.53 for holes (root mean square), with the largest misses on wide gaps. Their differences between two substrates under one metal beat predicting none, though for electrons only narrowly without the gaps of over 5 eV, but those between two metals on one substrate didn't: they were 0.44 eV off against 0.38, though 70% of those measured at 0.2 eV or more had the right sign. The works were compared with those of 62 pairs, mostly from liquid drops on ceramics or glass and then raised by 28% (the median by which the solid metals' calculated surface energies exceed their liquids' measured surface tensions), and were 0.76 J/m² too high on average, most of all on nitrides, SiC and diamond, and their differences were worse than predicting none (1.04 against 0.54 J/m²). The dipole is unchecked. Where two metals' barriers were calculated to differ by 0.65 eV or more, the measured difference was typically a third of that, so a ranking of metals is the calculation's, and may not hold in real contacts. The 25 electron barriers that were calculated at 0.6 eV or less, with 1.5 eV or more for holes, were 0.5 eV too low on average. About a fifth of the library was added after this comparison: most of its magnets, ordered alloys and semimetals, every crystal of over 24 atoms, and those with Pr, Nd or a noble gas. Eleven electron barriers with those metals, seven of them Cr's, were then 0.77 eV off, or 0.43 without Cr on BN, which was 2.2 eV too low. Three more were stopped unfinished.", "properties": {"electron barrier": {"bar": "missed, with an error in a change of substrate of 0.63 eV, against a bar of 0.40 and 1.31 for predicting no change", "least_change_taken_as_resolved": "0.65 eV"}, "hole barrier": {"bar": "missed, with an error in a change of substrate of 0.80 eV, against a bar of 0.40 and 1.71 for predicting no change", "least_change_taken_as_resolved": "0.8 eV"}}, "failed": {"a barrier's change between two metals on one substrate": "an error of 0.44 eV, against a bar of 0.40 and 0.38 for predicting no change", "work of separation": "an error in a change of 1.04 J/m², against a bar of 0.45 and 0.54 for predicting no change"}}, "known_limit": "Against measurements of liquid metals on crystals with a gap, this method's works of separation did worse than predicting no change. They are those of ideal, clean faces, and can be many times the measured ones, above all on diamond, SiC and nitrides. Our DFT code often warns that a k-mesh, which is shifted off Γ, lacks the crystal's symmetry. For 107 bulk crystals with that warning, the HSE06 gaps were within 0.1 eV of VASP's. Its effect on the slabs is untested.", "warnings": ["Nothing tests how far the two crystals would react in time, or whether this interface could be grown. Other faces, endings or oxygen contents can give very different values."], "caution": "Some of these results are doubtful; see the notes after them.", "substrate": {"formula": "ZnSe", "space_group": "F-43m", "lattice_lengths_A": [5.645, 5.645, 5.645], "face": "(100)", "cells_in_the_ending": 2, "outer_planes_before_relaxing": "Zn, Se₂ at 1.4 Å, Zn₂ at 2.8 Å", "on_the_relaxed_bare_face": "each element's outermost atom lies at a depth of 0.0 Å for Zn and 0.1 Å for Se", "hse06_gap_eV": 2.34, "r2scan_rvv10_gap_without_spin_orbit_coupling_eV": 1.87, "spin_orbit_coupling_included": true, "bare_ionisation_energy_eV": 5.84, "bare_electron_affinity_eV": 3.5}, "film": {"formula": "ZrPtGe", "space_group": "Pnma", "lattice_lengths_A": [6.677, 3.977, 7.685], "face": "(100)", "cells_in_the_ending": 1, "outer_planes_before_relaxing": "Zr, Zr at 0.4 Å, Pt at 1.1 Å, Ge₂ at 1.9 Å", "on_the_relaxed_bare_face": "each element's outermost atom lies at a depth of 0.0 Å for Zr, 0.9 Å for Pt and 1.3 Å for Ge", "note": "The lattice lengths are the unstrained crystal's, and the bare levels the strained film's.", "bare_work_function_eV": 3.59}, "fit": "2 cells of ZrPtGe(100) on 4 of ZnSe(100), with [010] along [01-1], in 63.7 Å² and 104 atoms; the film is strained by +3.9% and +0.4% in the plane and −1.7% along its normal", "values": {"electron_barrier_eV": 0.42, "hole_barrier_eV": 1.92, "work_of_separation_J_per_m2": 2.22, "shortest_distance_across_A": 2.77, "interface_dipole_eV": -0.32}, "standard_errors": {}, "definitions": {"electron_barrier_eV": "The substrate's conduction edge less the Fermi level.", "hole_barrier_eV": "The Fermi level less the substrate's valence edge.", "work_of_separation_J_per_m2": "The energy to part the interface into two relaxed slabs, with the film still strained.", "shortest_distance_across_A": "The shortest distance between an atom of the substrate and one of the film.", "interface_dipole_eV": "How far joining raises the film's levels against the substrate's, from where a common vacuum level puts them."}, "search": ["the learned potential PET-MAD, with D3's dispersion, relaxed 96 placings of 6 pairs of endings, and has a work of separation of 2.35 J/m² for this one", "ZnSe(100) is made neutral by a partly filled outer plane, and ends, before relaxing and in 2 cells of its face, in Zn, Se₂ at 1.4 Å, Zn₂ at 2.8 Å", "ZrPtGe ends, before relaxing and in one cell of its face, in Zr, Zr at 0.4 Å, Pt at 1.1 Å, Ge₂ at 1.9 Å"], "other_endings": ["in the same DFT with ZnSe ending in Se, Zn₂ at 1.4 Å, Se₂ at 2.8 Å, which ranks 0.08 J/m² behind: electron barrier 1.14 eV, hole barrier 1.20 eV, dipole −2.44 eV and work of separation 2.42 J/m², with a bare ionisation energy of 7.24 eV for ZnSe and Pt–Se nearest across (its joined cell's furthest atom, of Zn, moved 1.05 Å; less sure, for the start of a reaction or of mixing)", "in the same DFT with ZrPtGe ending in Zr, Pt at 0.8 Å, Ge₂ at 1.5 Å, Pt at 2.2 Å, which ranks 0.65 J/m² behind: electron barrier 0.78 eV, hole barrier 1.56 eV, dipole −0.92 eV and work of separation 1.57 J/m², with a bare work function of 3.37 eV for ZrPtGe and Ge–Zn nearest across (its joined cell's furthest atom, of Zn, moved 0.61 Å; less sure, for a rearranged bare slab)"], "bonding": "shortest distance across 2.77 Å (Zr–Zn, the film's atom first); contacts within 1.17 times their covalent radii and 0.7 Å of both atoms' shortest: Zr–Zn 9.4 per nm² at 2.77–2.90 Å, Zr–Se 9.4 per nm² at 2.83–2.87 Å", "structure": {"cell_A": [[0.0, 7.983, 0.0], [-7.983, 0.0, 0.0], [0.0, 0.0, 44.8]], "symbols": "Zn Se Se Zn Zn Se Se Zn Zn Se Se Zn Zn Se Se Zn Zn Se Se Zn Zn Se Se Zn Zn Se Se Zn Zn Se Se Zn Zn Se Se Zn Zn Se Se Zn Zn Se Se Zn Zn Se Se Zn Zn Se Se Zn Zn Se Se Zn Pt Ge Ge Pt Zr Zr Pt Ge Ge Pt Zr Zr Pt Ge Ge Pt Zr Zr Pt Ge Ge Pt Zr Zr Pt Ge Ge Pt Zr Zr Pt Ge Ge Pt Zr Zr Pt Ge Ge Pt Zr Zr Pt Ge Ge Pt Zr Zr", "substrate_atoms": 56, "positions_from_the_learned_potential_A": [[-5.99, 2.0, 6.87], [-0.25, 2.0, 6.99], [-7.75, 5.99, 6.99], [-4.0, 3.99, 8.45], [-0.0, 3.99, 8.45], [-5.99, 3.98, 9.88], [-2.0, 4.0, 9.88], [-5.99, 2.0, 11.29], [-5.99, 5.99, 11.29], [-0.0, 2.0, 12.71], [-0.0, 5.99, 12.71], [-3.99, 3.99, 14.12], [0.0, 3.99, 14.12], [-5.99, 3.99, 15.53], [-2.0, 3.99, 15.53], [-2.0, 5.99, 16.94], [-2.0, 2.0, 16.94], [0.0, 2.0, 18.35], [0.0, 5.99, 18.35], [-3.96, 3.99, 19.73], [-0.02, 3.99, 19.74], [-5.97, 3.99, 21.13], [-2.01, 4.0, 21.21], [-2.13, 5.99, 22.6], [-2.13, 1.99, 22.6], [-0.01, 1.99, 23.9], [-0.01, 5.98, 23.9], [-6.76, 3.99, 24.77], [-2.0, 5.99, 6.87], [-4.24, 5.99, 6.99], [-3.75, 2.0, 6.99], [-0.0, 7.98, 8.45], [-4.0, 0.0, 8.45], [-2.0, 7.97, 9.88], [-5.99, 0.01, 9.88], [-2.0, 5.99, 11.29], [-2.0, 2.0, 11.29], [-3.99, 5.99, 12.71], [-3.99, 2.0, 12.71], [0.0, 0.0, 14.12], [-3.99, 0.0, 14.12], [-2.0, 7.98, 15.53], [-5.99, 0.0, 15.53], [-5.99, 2.0, 16.94], [-5.99, 5.99, 16.94], [-3.99, 5.99, 18.35], [-3.99, 2.0, 18.35], [-0.02, 0.0, 19.75], [-3.96, 0.0, 19.73], [-2.01, 0.0, 21.21], [-5.97, 7.98, 21.13], [-5.88, 2.0, 22.5], [-5.88, 5.98, 22.5], [-4.04, 5.99, 24.14], [-4.04, 1.99, 24.13], [-6.7, 7.98, 24.73], [-1.34, 7.97, 37.93], [-2.9, 5.98, 37.91], [-6.68, 7.98, 37.8], [-5.33, 5.98, 36.94], [-0.25, 5.98, 36.37], [-3.39, 7.97, 35.98], [-6.38, 7.98, 35.12], [-4.87, 5.98, 34.48], [-0.9, 7.98, 34.41], [-2.39, 5.98, 33.8], [-7.28, 5.98, 33.02], [-4.36, 7.98, 32.64], [-1.28, 7.98, 31.86], [-2.76, 5.98, 31.26], [-6.78, 7.98, 31.14], [-5.24, 5.99, 30.55], [-0.37, 5.98, 29.72], [-3.29, 7.98, 29.39], [-6.38, 7.98, 28.61], [-4.88, 5.98, 27.98], [-0.95, 7.98, 27.64], [-2.43, 5.97, 27.42], [-7.31, 6.0, 26.61], [-4.23, 7.98, 26.13], [-1.34, 3.98, 37.93], [-2.9, 1.99, 37.91], [-6.68, 3.98, 37.8], [-5.33, 1.99, 36.94], [-0.25, 1.99, 36.37], [-3.39, 3.98, 35.98], [-6.38, 3.99, 35.12], [-4.87, 1.99, 34.48], [-0.9, 3.99, 34.41], [-2.39, 1.99, 33.8], [-7.28, 1.99, 33.02], [-4.36, 3.98, 32.64], [-1.28, 3.99, 31.86], [-2.76, 1.99, 31.26], [-6.78, 3.99, 31.14], [-5.25, 1.99, 30.56], [-0.37, 1.99, 29.72], [-3.28, 3.98, 29.38], [-6.38, 3.99, 28.61], [-4.89, 1.99, 27.98], [-0.93, 3.98, 27.61], [-2.44, 2.0, 27.41], [-7.31, 1.97, 26.61], [-4.23, 3.99, 26.12]], "relaxed_positions_A": [[-5.99, 2.0, 6.87], [-0.25, 2.0, 6.99], [-7.75, 5.99, 6.99], [-4.0, 3.99, 8.45], [-0.0, 3.99, 8.45], [-5.99, 3.98, 9.88], [-2.0, 4.0, 9.88], [-5.99, 2.0, 11.29], [-5.99, 5.99, 11.29], [0.0, 2.0, 12.71], [0.0, 5.99, 12.71], [-3.99, 3.99, 14.12], [0.0, 3.99, 14.12], [-5.99, 3.99, 15.53], [-2.0, 3.99, 15.53], [-2.0, 5.99, 16.94], [-2.0, 2.0, 16.94], [0.0, 2.0, 18.35], [0.0, 5.99, 18.35], [-3.96, 3.99, 19.74], [-0.01, 3.99, 19.77], [-5.95, 3.99, 21.14], [-2.0, 3.99, 21.19], [-2.1, 5.99, 22.61], [-2.1, 1.99, 22.61], [0.02, 1.99, 23.88], [0.02, 5.98, 23.88], [-6.82, 3.99, 24.84], [-2.0, 5.99, 6.87], [-4.24, 5.99, 6.99], [-3.75, 2.0, 6.99], [-0.0, 7.98, 8.45], [-4.0, 0.0, 8.45], [-2.0, 7.97, 9.88], [-5.99, 0.01, 9.88], [-2.0, 5.99, 11.29], [-2.0, 2.0, 11.29], [-3.99, 5.99, 12.71], [-3.99, 2.0, 12.71], [0.0, 0.0, 14.12], [-3.99, 0.0, 14.12], [-2.0, 7.98, 15.53], [-5.99, 0.0, 15.53], [-5.99, 2.0, 16.94], [-5.99, 5.99, 16.94], [-3.99, 5.99, 18.35], [-3.99, 2.0, 18.35], [-0.0, -0.0, 19.77], [-3.96, -0.0, 19.74], [-2.0, -0.0, 21.19], [-5.95, 7.98, 21.14], [-5.86, 2.0, 22.54], [-5.86, 5.99, 22.54], [-3.99, 5.98, 24.14], [-3.99, 1.99, 24.14], [-6.81, 7.98, 24.84], [-1.39, 7.98, 37.97], [-2.96, 5.98, 37.95], [-6.73, 7.98, 37.83], [-5.38, 5.98, 36.98], [-0.3, 5.98, 36.41], [-3.44, 7.98, 36.02], [-6.43, 7.98, 35.16], [-4.93, 5.98, 34.52], [-0.95, 7.98, 34.45], [-2.44, 5.99, 33.84], [-7.33, 5.98, 33.06], [-4.41, 7.98, 32.68], [-1.33, 7.98, 31.9], [-2.82, 5.98, 31.29], [-6.82, 7.98, 31.18], [-5.3, 5.98, 30.57], [-0.42, 5.98, 29.77], [-3.34, 7.98, 29.42], [-6.36, 7.98, 28.66], [-4.92, 5.98, 27.98], [-0.98, 7.98, 27.67], [-2.47, 5.98, 27.42], [-7.34, 5.98, 26.69], [-4.22, 7.98, 26.14], [-1.39, 3.98, 37.97], [-2.96, 1.99, 37.95], [-6.73, 3.99, 37.83], [-5.38, 1.99, 36.98], [-0.3, 1.99, 36.41], [-3.44, 3.98, 36.02], [-6.43, 3.99, 35.16], [-4.93, 1.99, 34.52], [-0.95, 3.99, 34.45], [-2.44, 1.99, 33.84], [-7.33, 1.99, 33.06], [-4.41, 3.98, 32.68], [-1.33, 3.99, 31.9], [-2.82, 1.99, 31.29], [-6.82, 3.99, 31.18], [-5.3, 1.99, 30.57], [-0.42, 1.99, 29.77], [-3.34, 3.99, 29.42], [-6.36, 3.99, 28.66], [-4.92, 1.99, 27.98], [-0.98, 3.99, 27.67], [-2.47, 1.99, 27.42], [-7.34, 1.99, 26.69], [-4.22, 3.99, 26.14]], "largest_force_eV_per_A": 0.062}, "notes_on_the_results": {"warnings": ["ZnSe's bare levels, and so the dipole, are those of its partly filled plane, and may be far from a real surface's. So may the line-up, where the crystals hardly bond.", "The joined cell has rearranged, moving an atom of Zn in ZnSe by 2.9 Å, and another search could end elsewhere.", "Alone, the slab of ZnSe has rearranged, moving an atom of Zn by 1.2 Å. Its bare levels are that slab's, and the work is measured against it."]}, "run_times": ["structure search with the learned potential PET-MAD and D3 (104 atoms): 307 s on 16 vCPUs (AMD EPYC).", "r²SCAN+rVV10 potentials and edges of a bulk crystal in our DFT code (2 atoms): 5 s on 16 vCPUs (Intel Xeon).", "HSE06 band edges of a bulk crystal in our DFT code (2 atoms): 6 s on 16 vCPUs (AMD EPYC).", "r²SCAN+rVV10 relaxation of a slab in our DFT code, 7 runs (48 to 104 atoms): 68 to 298 s each on 16 vCPUs (Intel Xeon).", "r²SCAN+rVV10 single point of a slab in our DFT code, 7 runs (48 to 104 atoms): 57 to 370 s each on 16 vCPUs (Intel Xeon)."]}